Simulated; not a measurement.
{"property": "local vibrational modes of a defect", "host": "wurtzite GaN", "formula": "GaN", "defect": "B on a site of Ga paired with an interstitial H", "symbol": "B_Ga–H_i", "charge": "+1", "space_group_of_the_host": "P6_3mc", "series": ["Local modes of an interstitial H paired with another defect, in wurtzite GaN", "Local modes of B_Ga–H_i in wurtzite GaN, by charge", "Local modes of B_Ga–H_i(+1) across hosts"], "method": "Every value is calculated by DFT, and not measured, in the plane-wave PAW program VASP 6.6.1, and is in the meta-GGA r²SCAN unless it's under another method's name. The cell has 72 sites, on the lattice of r²SCAN in our DFT code, with one mean-value k-point, a cutoff of 500 eV and the PAW files B_GW, Ga_d_GW, H_GW and N_GW_new. Its charge has a uniform background, and its forces no correction for that. Each run began with a rough one in PBEsol, from neutral atoms, whose mismatch in charge can set off a BRMIX warning there. The form and spin that it starts from were the lowest at this charge in HSE06, in a search of many sites, shapes and spins in our DFT code, on an earlier build, in which this charge is stable for some Fermi levels. That leaves out states whose carrier spreads into the host's bands. Such a search misses a lower form in about 4% of cases. r²SCAN relaxed that start, and moved each light atom (H#2 and B#1) by ±0.02 Å along three axes. The other force constants began as the perfect supercell's in r²SCAN, with guessed springs for new bonds. Those that a local mode needs were then calculated, by further moves along it, until at least 95% of it lay along calculated moves. That analysis is by our own code. To compare methods, the screened hybrid HSE06 and the GGAs PBEsol and RPBE were each set to relax the defect in that cell, and to move it there along the highest of those modes, up to three (only the highest of a degenerate set), allowing for a small change in their shape. All keep that one lattice. Each method's own would change its values. A stretch's anharmonic levels solve Schrödinger's equation on r²SCAN's curve along that mode alone. That leaves out its coupling to bends, rotation and the neighbours' own motion, which matters most for H between two atoms or in a strong hydrogen bond. There is no dispersion term, spin–orbit coupling, temperature or zero-point expansion of the lattice.", "lab_check": "For modes of H, r²SCAN passed a check against 43 measured lines, mostly stretches, in Si, Ge, III–V and II–VI compounds and oxides. Taking the anharmonic fundamental where one is given, it was 3.3% off on average and 12% at worst, and its changes between defects in one host were 15% off, with the right sign in all 61 that were over 3%. Ten of those stretches have only a harmonic value, which was 5% too high on average. With the same anharmonic shifts, HSE06 was about 4% off (mostly too high), PBEsol 6% (mostly too low) and RPBE 3%. For modes of heavier atoms, r²SCAN passed a check against 45 measured lines in semiconductors, with none in an oxide. It found no mode for one. Its harmonic values of the rest were 2.0% off on average and 9% at worst, and its changes between defects in one host were 8% off, with the right sign in 269 of the 270 that were over 3%. HSE06 was about 2% off, and PBEsol and RPBE 3 to 4% too low. Over both H and heavier atoms, 45 isotope shifts were 4.6% off. Most of the measured lines were read in abstracts, reviews and tables, and no mode in a gap of the host's bands was among them.", "known_error": "In 95 defects in oxides, nitrides and other crystals with wide gaps, a cell of about twice this size changed local modes by 0.5% on average and 2.6% at most, but for one that relaxed otherwise. A 2×2×2 k-mesh changed those of about 120 defects by 0.2% on average and 3% at most. Harder PAW files at 950 eV changed 115 defects' modes by 0.5% on average and 7% at most. Moving every atom changed three defects' by at most 0.2%. A mode near a band's edge can count as local in one cell and not in another, and one can be missed if it's weakly localised, above all in a gap, or if it lies mostly on a displaced neighbour. Under 1,000 cm⁻¹ HSE06's values, which come from its forces, are now and then rough. ", "definitions": "A local mode here lies outside the perfect crystal's phonon bands (over 1% above their top, or in a gap and 2.5% clear of them), and has at least 30% of its kinetic energy on the light atoms and their neighbours. The defect's other atoms may have modes of their own, which are given apart, and only where they were calculated and lie over 2% above the bands. The point group is that of the atoms within about 3 Å of the defect, to 0.05 Å. Modes that it makes degenerate are given as one, at their mean, since the cell's shape and its k-points can split them, and can lower the point group too. Wavenumbers are harmonic unless they're called anharmonic, and are for each element's commonest isotope. Whether a mode shows in infrared absorption or Raman scattering isn't calculated. A light atom's force constants and own wavenumbers are with every other atom held, along its three principal axes, and aren't lines of a spectrum. Its quartiles are those of the wavenumbers among which its kinetic energy along that axis is shared once all atoms move. Inside the host's bands these are rough, since they rest mostly on the perfect crystal's force constants, and are no sharp lines. A small v is a vacancy.", "structure_in_r²SCAN": {"shape": "One B lies 0.61 Å from a 4-fold site of Ga, with 3 N at 1.52 Å and 1 H at 1.81 Å. One H lies between the sites, with 1 N at 1.01 Å. Those two atoms are 1.81 Å apart.", "point_group": "Cs", "atoms_Å": {"B#1": "0.000 0.000 0.000", "H#2": "1.460 0.860 -0.634", "N#3": "2.297 1.338 -0.939", "N#4": "0.402 -1.291 -0.704", "N#5": "-0.916 0.993 -0.706", "N#6": "0.379 0.222 1.460"}, "largest_force_left_eV/Å": 0.006}, "electrons_in_r²SCAN": {"net_spin_μB": 0, "least_gap_within_one_spin_at_the_k_point_eV": 3.56, "energies_of_other_net_spins_above_it_unrelaxed_eV": {"2 μB": 3.51}}, "top_of_the_host's_phonon_bands_in_r²SCAN": "742 cm⁻¹, from the force constants of a perfect cell of 156 sites. Those lack the long-range field of the longest longitudinal optical waves, which may lie higher, or in a gap. Without that field a gap among the optical bands can also close, and a mode in it then isn't listed.", "local_modes": [{"r²SCAN_wavenumber_cm⁻¹": 3514, "degeneracy": 1, "lies": "373% above the host's phonon bands", "motion": "It mainly stretches N#3–H#2.", "shares_of_its_kinetic_energy": {"H#2": 0.94, "N#3": 0.06}, "moves_for_a_longest_of_1": {"H#2": "-0.83 -0.47 0.30", "N#3": "0.06 0.03 -0.02"}, "changes_of_bonds_with_those_moves": {"H#2–N#3": 1.07, "B#1–H#2": -1.0}, "direction_of_H#2's_move": "72° from the c axis", "isotopes_in_r²SCAN": [{"change": "D in place of H at H#2", "wavenumber_cm⁻¹": 2560, "shift_cm⁻¹": -954.2, "ratio_of_H's_to_D's": 1.373}, {"change": "¹⁵N in place of ¹⁴N at N#3", "wavenumber_cm⁻¹": 3507, "shift_cm⁻¹": -6.9}], "anharmonic_in_r²SCAN": {"fundamental_cm⁻¹": 3368, "change_from_the_harmonic_%": -4.2, "first_overtone_cm⁻¹": 6592, "fundamental_with_D_cm⁻¹": 2482, "ratio_of_H's_to_D's": 1.357, "change_in_N#3–H#2_in_Å_and_energy_in_eV": ["-0.257 2.655", "-0.129 0.474", "0.000 0.000", "0.129 0.270", "0.257 0.844", "0.386 1.521"]}, "by_method_cm⁻¹": {"r²SCAN": 3514, "HSE06": 3587, "PBEsol": 3375, "RPBE": 3452}, "methods'_range_as_%_of_their_mean": 6.1}, {"r²SCAN_wavenumber_cm⁻¹": 938, "degeneracy": 1, "lies": "26% above the host's phonon bands", "shares_of_its_kinetic_energy": {"B#1": 0.63, "N#4": 0.12, "N#5": 0.1, "H#2": 0.07, "N#6": 0.02}, "moves_for_a_longest_of_1": {"B#1": "-0.43 0.80 0.09", "H#2": "-0.45 0.88 0.13", "N#3": "0.05 -0.09 -0.01", "N#4": "0.16 -0.29 -0.14", "N#5": "0.15 -0.27 0.09", "N#6": "0.06 -0.14 -0.03"}, "changes_of_bonds_with_those_moves": {"B#1–N#4": 1.18, "B#1–N#5": -1.05, "B#1–N#6": -0.13}, "direction_of_B#1's_move": "84° from the c axis", "isotopes_in_r²SCAN": [{"change": "D in place of H at H#2", "wavenumber_cm⁻¹": 929, "shift_cm⁻¹": -8.9, "ratio_of_H's_to_D's": 1.01}, {"change": "¹⁰B in place of ¹¹B at B#1", "wavenumber_cm⁻¹": 967, "shift_cm⁻¹": 29.3}], "by_method_cm⁻¹": {"r²SCAN": 938, "HSE06": 961, "PBEsol": 943, "RPBE": 958}, "methods'_range_as_%_of_their_mean": 2.4}, {"r²SCAN_wavenumber_cm⁻¹": 934, "degeneracy": 1, "lies": "26% above the host's phonon bands", "shares_of_its_kinetic_energy": {"B#1": 0.61, "N#6": 0.11, "H#2": 0.1, "N#5": 0.07, "N#4": 0.05}, "moves_for_a_longest_of_1": {"B#1": "-0.25 -0.05 -0.71", "H#2": "-0.30 -0.07 -0.95", "N#3": "0.03 0.01 0.09", "N#4": "0.00 0.07 0.17", "N#5": "0.09 -0.08 0.19", "N#6": "0.08 0.03 0.27"}, "changes_of_bonds_with_those_moves": {"B#1–N#4": -0.44, "B#1–N#5": -0.64, "B#1–N#6": 1.02}, "direction_of_B#1's_move": "20° from the c axis", "isotopes_in_r²SCAN": [{"change": "D in place of H at H#2", "wavenumber_cm⁻¹": 923, "shift_cm⁻¹": -11.0, "ratio_of_H's_to_D's": 1.012}, {"change": "¹⁰B in place of ¹¹B at B#1", "wavenumber_cm⁻¹": 962, "shift_cm⁻¹": 28.5}], "by_method_cm⁻¹": {"r²SCAN": 934, "HSE06": 955, "PBEsol": 937, "RPBE": 952}, "methods'_range_as_%_of_their_mean": 2.2}, {"r²SCAN_wavenumber_cm⁻¹": 805, "degeneracy": 1, "lies": "8% above the host's phonon bands", "motion": "H#2 moves across its bond to N#3: a bend, or wag.", "shares_of_its_kinetic_energy": {"H#2": 0.48, "N#4": 0.14, "N#5": 0.13, "N#3": 0.13, "B#1": 0.06}, "moves_for_a_longest_of_1": {"B#1": "-0.04 -0.02 0.10", "H#2": "-0.24 -0.17 -0.96", "N#3": "0.05 0.03 0.13", "N#4": "0.05 -0.11 -0.08", "N#5": "-0.07 0.10 -0.07", "N#6": "0.04 0.02 0.02"}, "changes_of_bonds_with_those_moves": {"B#1–N#4": 0.18, "B#1–N#5": 0.17, "B#1–H#2": 0.13}, "direction_of_H#2's_move": "17° from the c axis", "isotopes_in_r²SCAN": [{"change": "D in place of H at H#2", "no_value": "It then mixes with other modes, or no longer counts as local."}, {"change": "¹⁰B in place of ¹¹B at B#1", "wavenumber_cm⁻¹": 808, "shift_cm⁻¹": 2.8}]}, {"r²SCAN_wavenumber_cm⁻¹": 802, "degeneracy": 1, "lies": "8% above the host's phonon bands", "shares_of_its_kinetic_energy": {"N#6": 0.36, "N#5": 0.18, "N#4": 0.17, "H#2": 0.16, "N#3": 0.05, "B#1": 0.03}, "moves_for_a_longest_of_1": {"B#1": "-0.06 -0.04 -0.10", "H#2": "0.24 0.21 0.95", "N#3": "-0.02 -0.02 -0.14", "N#4": "0.11 -0.21 -0.14", "N#5": "-0.14 0.20 -0.14", "N#6": "0.08 0.05 0.39"}, "changes_of_bonds_with_those_moves": {"B#1–N#4": 0.21, "B#1–N#5": 0.22, "B#1–N#6": 0.51}, "isotopes_in_r²SCAN": [{"change": "D in place of H at H#2", "no_value": "It then mixes with other modes, or no longer counts as local."}, {"change": "¹⁰B in place of ¹¹B at B#1", "wavenumber_cm⁻¹": 803, "shift_cm⁻¹": 0.9}, {"change": "¹⁵N in place of ¹⁴N at N#6", "wavenumber_cm⁻¹": 792, "shift_cm⁻¹": -9.8}]}, {"r²SCAN_wavenumber_cm⁻¹": 780, "degeneracy": 1, "lies": "5% above the host's phonon bands, but so near them that the longest longitudinal optical waves, which the cell lacks, may reach it", "motion": "H#2 moves across its bond to N#3: a bend, or wag.", "shares_of_its_kinetic_energy": {"H#2": 0.56, "N#3": 0.27, "N#4": 0.04, "B#1": 0.04, "N#5": 0.03}, "moves_for_a_longest_of_1": {"B#1": "-0.02 0.07 -0.01", "H#2": "0.50 -0.87 0.02", "N#3": "-0.10 0.16 0.00", "N#4": "0.00 -0.07 -0.03", "N#5": "0.05 -0.03 0.03"}, "changes_of_bonds_with_those_moves": {"B#1–N#4": 0.13, "B#1–N#5": -0.12}, "direction_of_H#2's_move": "89° from the c axis", "isotopes_in_r²SCAN": [{"change": "D in place of H at H#2", "no_value": "It then mixes with other modes, or no longer counts as local."}, {"change": "¹⁰B in place of ¹¹B at B#1", "wavenumber_cm⁻¹": 782, "shift_cm⁻¹": 1.8}, {"change": "¹⁵N in place of ¹⁴N at N#3", "wavenumber_cm⁻¹": 774, "shift_cm⁻¹": -6.5}]}, {"r²SCAN_wavenumber_cm⁻¹": 757, "degeneracy": 1, "lies": "2% above the host's phonon bands, but so near them that the longest longitudinal optical waves, which the cell lacks, may reach it", "shares_of_its_kinetic_energy": {"B#1": 0.54, "N#5": 0.1, "N#6": 0.1, "N#4": 0.09}, "moves_for_a_longest_of_1": {"B#1": "-0.85 -0.46 0.27", "H#2": "0.27 -0.11 0.38", "N#3": "-0.01 0.06 -0.10", "N#4": "0.27 0.24 -0.06", "N#5": "0.37 0.09 -0.05", "N#6": "0.28 0.17 -0.19"}, "changes_of_bonds_with_those_moves": {"B#1–N#4": -0.15, "B#1–N#5": -0.22, "B#1–H#2": 1.03}, "direction_of_B#1's_move": "74° from the c axis", "isotopes_in_r²SCAN": [{"change": "¹⁰B in place of ¹¹B at B#1", "wavenumber_cm⁻¹": 777, "shift_cm⁻¹": 20.0}]}, {"r²SCAN_wavenumber_cm⁻¹": 500, "degeneracy": 1, "lies": "in the gap between the host's phonon bands, from 342 to 538 cm⁻¹", "motion": "It's mostly a motion of other atoms, with under a tenth of its kinetic energy on H#2 and B#1.", "shares_of_its_kinetic_energy": {"N#3": 0.45, "N#4": 0.21, "N#5": 0.05, "B#1": 0.03, "H#2": 0.03}, "moves_for_a_longest_of_1": {"B#1": "-0.24 -0.12 0.13", "H#2": "0.83 0.47 -0.05", "N#3": "0.83 0.46 -0.32", "N#4": "-0.57 -0.31 0.24", "N#5": "-0.24 -0.14 0.17", "N#6": "0.11 0.05 -0.04"}, "changes_of_bonds_with_those_moves": {"B#1–H#2": 1.2}, "isotopes_in_r²SCAN": [{"change": "D in place of H at H#2", "wavenumber_cm⁻¹": 492, "shift_cm⁻¹": -7.9, "ratio_of_H's_to_D's": 1.016}, {"change": "¹⁰B in place of ¹¹B at B#1", "wavenumber_cm⁻¹": 500, "shift_cm⁻¹": 0.7}, {"change": "¹⁵N in place of ¹⁴N at N#3", "wavenumber_cm⁻¹": 494, "shift_cm⁻¹": -5.3}]}, {"r²SCAN_wavenumber_cm⁻¹": 492, "degeneracy": 1, "lies": "in the gap between the host's phonon bands, from 342 to 538 cm⁻¹", "motion": "It's mostly a motion of other atoms, with under a tenth of its kinetic energy on H#2 and B#1.", "shares_of_its_kinetic_energy": {"N#4": 0.41, "N#5": 0.38, "N#3": 0.04, "N#6": 0.02}, "moves_for_a_longest_of_1": {"B#1": "-0.01 -0.09 0.04", "H#2": "0.47 -0.26 -0.09", "N#3": "0.26 0.16 -0.09", "N#4": "0.90 0.43 -0.13", "N#5": "-0.78 -0.54 0.19", "N#6": "-0.21 -0.05 0.07"}, "changes_of_bonds_with_those_moves": {"B#1–N#4": -0.12, "B#1–N#5": 0.1, "B#1–H#2": 0.35}}, {"r²SCAN_wavenumber_cm⁻¹": 485, "degeneracy": 1, "lies": "in the gap between the host's phonon bands, from 342 to 538 cm⁻¹", "motion": "It's mostly a motion of other atoms, with under a tenth of its kinetic energy on H#2 and B#1.", "shares_of_its_kinetic_energy": {"N#6": 0.47, "N#5": 0.23, "N#3": 0.1, "N#4": 0.04}, "moves_for_a_longest_of_1": {"B#1": "-0.02 0.01 0.09", "H#2": "0.23 0.23 -0.40", "N#3": "0.38 0.22 -0.13", "N#4": "0.23 0.16 0.00", "N#5": "0.59 0.35 -0.06", "N#6": "-0.82 -0.48 0.32"}, "changes_of_bonds_with_those_moves": {"B#1–H#2": 0.48}, "isotopes_in_r²SCAN": [{"change": "¹⁵N in place of ¹⁴N at N#6", "wavenumber_cm⁻¹": 477, "shift_cm⁻¹": -7.5}]}, {"r²SCAN_wavenumber_cm⁻¹": 430, "degeneracy": 1, "lies": "in the gap between the host's phonon bands, from 342 to 538 cm⁻¹", "shares_of_its_kinetic_energy": {"N#6": 0.2, "B#1": 0.19, "N#3": 0.13, "N#4": 0.12, "N#5": 0.12}, "moves_for_a_longest_of_1": {"B#1": "-0.67 -0.43 0.61", "H#2": "-0.65 -0.35 0.04", "N#3": "-0.60 -0.35 0.24", "N#4": "-0.45 -0.29 0.46", "N#5": "-0.43 -0.31 0.47", "N#6": "-0.65 -0.40 0.50"}, "changes_of_bonds_with_those_moves": {"B#1–H#2": 0.25}, "isotopes_in_r²SCAN": [{"change": "¹⁰B in place of ¹¹B at B#1", "wavenumber_cm⁻¹": 434, "shift_cm⁻¹": 3.6}]}, {"r²SCAN_wavenumber_cm⁻¹": 412, "degeneracy": 1, "lies": "in the gap between the host's phonon bands, from 342 to 538 cm⁻¹", "shares_of_its_kinetic_energy": {"N#5": 0.25, "N#4": 0.25, "B#1": 0.2, "N#6": 0.08}, "moves_for_a_longest_of_1": {"B#1": "0.52 -0.85 -0.02", "H#2": "-0.40 0.74 0.00", "N#4": "0.46 -0.89 -0.01", "N#5": "0.57 -0.82 -0.03", "N#6": "0.31 -0.48 -0.02"}, "isotopes_in_r²SCAN": [{"change": "¹⁰B in place of ¹¹B at B#1", "wavenumber_cm⁻¹": 416, "shift_cm⁻¹": 3.7}]}, {"r²SCAN_wavenumber_cm⁻¹": 388, "degeneracy": 1, "lies": "in the gap between the host's phonon bands, from 342 to 538 cm⁻¹", "shares_of_its_kinetic_energy": {"N#6": 0.3, "B#1": 0.19, "N#5": 0.14, "N#4": 0.14}, "moves_for_a_longest_of_1": {"B#1": "-0.46 -0.26 -0.72", "H#2": "0.10 0.05 0.52", "N#3": "-0.03 -0.02 0.03", "N#4": "-0.25 -0.23 -0.60", "N#5": "-0.32 -0.10 -0.61", "N#6": "-0.61 -0.36 -0.70"}, "changes_of_bonds_with_those_moves": {"B#1–H#2": 0.17}, "isotopes_in_r²SCAN": [{"change": "¹⁰B in place of ¹¹B at B#1", "wavenumber_cm⁻¹": 392, "shift_cm⁻¹": 3.3}, {"change": "¹⁵N in place of ¹⁴N at N#6", "wavenumber_cm⁻¹": 384, "shift_cm⁻¹": -4.1}]}], "light_atoms_in_r²SCAN": [{"atom": "H#2", "neighbours_Å": {"N#3": 1.011}, "nearest_N_O_or_F_that_it_faces": "N#5, at 2.38 Å from it and 3.24 Å from N#3, with an angle of 142° at the H", "principal_axes": [{"axis": "-0.83 -0.47 0.31", "force_constant_eV/Å²": 43.1, "own_wavenumber_cm⁻¹": 3410, "quartiles_cm⁻¹": [3510, 3510, 3510]}, {"axis": "0.24 0.20 0.95", "force_constant_eV/Å²": 2.2, "own_wavenumber_cm⁻¹": 770, "quartiles_cm⁻¹": [720, 810, 810]}, {"axis": "-0.51 0.86 -0.05", "force_constant_eV/Å²": 1.95, "own_wavenumber_cm⁻¹": 726, "quartiles_cm⁻¹": [620, 780, 780]}], "harmonic_zero_point_energy_saved_by_D_meV": 87}, {"atom": "B#1", "neighbours_Å": {"N#4": 1.524, "N#5": 1.525, "N#6": 1.525, "H#2": 1.809}, "principal_axes": [{"axis": "-0.49 0.87 0.02", "force_constant_eV/Å²": 26.0, "own_wavenumber_cm⁻¹": 801, "quartiles_cm⁻¹": [410, 940, 940]}, {"axis": "-0.28 -0.14 -0.95", "force_constant_eV/Å²": 25.6, "own_wavenumber_cm⁻¹": 795, "quartiles_cm⁻¹": [430, 930, 930]}, {"axis": "0.82 0.47 -0.32", "force_constant_eV/Å²": 18.2, "own_wavenumber_cm⁻¹": 671, "quartiles_cm⁻¹": [500, 760, 760]}]}], "bonds_by_method_Å": {"H#2–N#3": {"r²SCAN": 1.011, "HSE06": 1.009, "PBEsol": 1.027, "RPBE": 1.017}, "H#2···N#5": {"r²SCAN": 2.381, "HSE06": 2.385, "PBEsol": 2.367, "RPBE": 2.352}, "mean from B#1 to N#4, N#5 and N#6": {"r²SCAN": 1.525, "HSE06": 1.524, "PBEsol": 1.526, "RPBE": 1.522}}, "host_crystal": {"primitive_cell_Å": ["3.1839 0.0000 0.0000", "-1.5920 2.7574 0.0000", "0.0000 0.0000 5.1846"], "supercell_matrices": {"72 sites": [[-2, 1, 1], [2, -1, 1], [3, 3, 1]]}}, "run_times": ["r²SCAN relaxation, force constants and local modes, in VASP, in the small cell (73 atoms): 9,156 s on 16 vCPUs (AMD EPYC).", "HSE06 relaxation and displacements, in VASP, in the small cell (73 atoms): 2,152 s on 32 vCPUs (Intel Xeon).", "PBEsol relaxation and displacements, in VASP, in the small cell (73 atoms): 303 s on 16 vCPUs (AMD EPYC).", "RPBE relaxation and displacements, in VASP, in the small cell (73 atoms): 729 s on 16 vCPUs (AMD EPYC).", "r²SCAN single point at another spin, in VASP, in the small cell (73 atoms): 175 s on 16 vCPUs (AMD EPYC)."]}